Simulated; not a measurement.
{"material": "amorphous Si₈₉Sc₁₁ oxynitride with 22% N", "family": "silicate, aluminate and oxynitride glasses", "design": {"Al": 0, "Mg": 0, "Sr": 0, "La": 0, "Y": 0, "Sc": 11, "Ta": 0, "Ti": 0, "nitrogen": 22}, "nominal_atomic_percent": {"Si": 32.34, "Sc": 4.0, "O": 49.66, "N": 14.01}, "method": "One small cell of this glass, which a learned potential quenched from the melt. r²SCAN in the DFT code relaxed the atoms without spin, in a cell whose volume the potential had set, and HSE06 was run on the result. A gap lies between a cell's highest filled and lowest empty levels at Γ, so tail and defect states count. The formation energy is from the elements' crystals and O₂ and N₂ molecules, with no correction. The quench is many orders of magnitude faster than any real melt's, and the glass has no hydrogen or pores, so a deposited film may be denser or lighter. This composition may crystallise, unmix or lose nitrogen when it is really melted.", "check_against_measurements": "None of these values has been checked against measurements.", "atoms_in_the_cell": {"N": 11, "O": 40, "Sc": 3, "Si": 26}, "shows_crystalline_order": false, "formation_energy_ev_per_atom": -2.527, "r2scan_gap_ev": 3.446, "hse06_gap_ev": 4.723, "relaxation": {"converged": true, "steps": 7, "energy_change_ev": -0.111, "largest_force_left_ev_per_angstrom": 0.046}, "structure_from_the_learned_potential": {"cubic_cell_side_angstrom": 10.26, "positions_angstrom": {"N": [[8.16, 5.352, 8.494], [9.032, 9.254, 6.069], [4.753, 9.327, 2.007], [3.065, 8.351, 4.841], [0.363, 7.583, 4.501], [6.624, 4.893, 3.177], [5.057, 8.248, 9.851], [2.502, 5.789, 4.003], [6.964, 7.736, 7.493], [7.75, 7.207, 4.69], [7.909, 4.878, 1.025]], "O": [[9.529, 6.848, 6.875], [3.097, 6.223, 6.541], [9.319, 5.489, 3.316], [8.981, 7.953, 2.374], [5.159, 6.422, 4.857], [1.627, 2.453, 10.041], [4.628, 1.819, 1.043], [0.247, 1.489, 6.415], [1.27, 3.463, 5.019], [6.26, 9.401, 5.333], [6.289, 7.142, 1.736], [2.576, 0.195, 0.913], [2.822, 3.348, 2.702], [3.563, 1.064, 8.991], [6.248, 1.284, 9.281], [4.21, 8.337, 7.372], [0.105, 4.578, 9.934], [6.353, 1.762, 3.39], [0.999, 0.035, 9.003], [2.733, 4.886, 9.632], [9.26, 8.068, 9.094], [8.46, 2.822, 9.64], [8.683, 2.925, 3.02], [3.914, 4.026, 4.924], [1.513, 7.96, 9.875], [3.821, 0.998, 3.395], [5.034, 5.037, 0.808], [8.588, 0.313, 2.843], [7.029, 4.927, 5.876], [9.906, 9.685, 0.732], [5.01, 5.976, 8.535], [1.361, 3.593, 7.712], [4.769, 3.398, 9.114], [2.125, 7.851, 2.323], [8.242, 1.441, 5.191], [1.432, 8.353, 6.92], [7.074, 3.054, 7.513], [8.389, 0.838, 7.833], [7.3, 9.378, 0.904], [9.353, 3.88, 6.459]], "Sc": [[4.776, 2.938, 3.168], [3.069, 8.246, 0.682], [4.663, 9.497, 4.193]], "Si": [[3.925, 0.531, 1.845], [7.926, 1.58, 3.614], [2.358, 4.1, 4.016], [5.361, 7.605, 8.319], [1.975, 7.428, 3.85], [4.367, 4.897, 9.549], [7.426, 8.453, 5.909], [4.811, 1.889, 9.638], [8.737, 4.438, 9.846], [7.55, 1.964, 8.597], [0.505, 3.107, 6.411], [8.278, 4.43, 2.665], [8.692, 9.406, 1.735], [5.907, 8.56, 0.987], [2.102, 0.947, 9.736], [0.271, 8.942, 9.682], [9.183, 7.083, 3.72], [8.46, 7.029, 8.105], [6.677, 5.878, 4.632], [1.452, 3.909, 9.316], [2.94, 7.885, 6.472], [0.038, 8.067, 6.111], [7.925, 4.355, 7.069], [6.394, 5.559, 1.55], [3.753, 5.681, 5.164], [9.075, 0.68, 6.356]]}}, "structure_relaxed_by_dft": {"cubic_cell_side_angstrom": 10.26, "positions_angstrom": {"N": [[8.161, 5.365, 8.504], [9.035, 9.268, 6.092], [4.739, 9.265, 2.023], [3.074, 8.31, 4.849], [0.354, 7.598, 4.502], [6.657, 4.926, 3.172], [5.059, 8.224, 9.853], [2.487, 5.789, 4.006], [6.961, 7.738, 7.488], [7.739, 7.255, 4.67], [7.93, 4.869, 1.027]], "O": [[9.52, 6.842, 6.866], [3.092, 6.206, 6.555], [9.33, 5.522, 3.315], [8.978, 7.982, 2.364], [5.163, 6.406, 4.869], [1.656, 2.447, 10.05], [4.639, 1.746, 1.02], [0.272, 1.48, 6.433], [1.239, 3.473, 5.027], [6.248, 9.421, 5.347], [6.352, 7.153, 1.726], [2.589, 0.149, 0.891], [2.81, 3.336, 2.727], [3.556, 1.039, 8.966], [6.244, 1.264, 9.238], [4.207, 8.332, 7.378], [0.118, 4.565, 9.929], [6.377, 1.841, 3.411], [0.985, 0.035, 9.002], [2.748, 4.889, 9.632], [9.236, 8.087, 9.095], [8.44, 2.839, 9.603], [8.728, 2.952, 3.028], [3.882, 4.024, 4.938], [1.486, 7.957, 9.871], [3.816, 0.957, 3.375], [5.057, 5.081, 0.783], [8.573, 0.331, 2.854], [7.087, 4.959, 5.856], [9.893, 9.717, 0.73], [5.011, 5.965, 8.509], [1.385, 3.582, 7.721], [4.773, 3.38, 9.134], [2.095, 7.833, 2.318], [8.268, 1.465, 5.186], [1.427, 8.342, 6.925], [7.019, 3.084, 7.493], [8.381, 0.872, 7.806], [7.28, 9.411, 0.907], [9.356, 3.854, 6.524]], "Sc": [[4.714, 2.862, 3.262], [3.045, 8.183, 0.693], [4.666, 9.435, 4.191]], "Si": [[3.938, 0.474, 1.826], [7.949, 1.617, 3.612], [2.337, 4.102, 4.028], [5.364, 7.604, 8.315], [1.961, 7.432, 3.848], [4.383, 4.89, 9.538], [7.422, 8.482, 5.915], [4.803, 1.855, 9.621], [8.745, 4.438, 9.842], [7.524, 1.987, 8.563], [0.515, 3.098, 6.43], [8.296, 4.451, 2.67], [8.672, 9.435, 1.733], [5.909, 8.553, 0.981], [2.104, 0.932, 9.73], [0.25, 8.947, 9.694], [9.177, 7.118, 3.706], [8.461, 7.039, 8.098], [6.688, 5.905, 4.623], [1.472, 3.898, 9.322], [2.94, 7.864, 6.487], [0.033, 8.07, 6.11], [7.922, 4.36, 7.077], [6.418, 5.57, 1.545], [3.743, 5.687, 5.165], [9.09, 0.698, 6.351]]}}, "run_times": ["a learned potential's quench at 7 K/ps in LAMMPS, 4 melts to a run, 4 runs (399 to 402 atoms): 3,281 to 4,674 s each on 4 vCPUs (AMD EPYC, Intel Xeon).", "a learned potential's quench of 6 small cells in LAMMPS (80 atoms): 253 s on 4 vCPUs (AMD EPYC).", "r²SCAN relaxation, 6 runs (77 to 82 atoms): 38 to 98 s each on 16 vCPUs (AMD EPYC, Intel Xeon).", "r²SCAN single point, 6 runs (77 to 82 atoms): 6 to 11 s each on 16 vCPUs (AMD EPYC, Intel Xeon).", "HSE06 single point, 6 runs (77 to 82 atoms): 12 to 51 s each on 16 vCPUs (AMD EPYC, Intel Xeon)."]}